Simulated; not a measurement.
{"film": "amorphous In–Si oxide (In:Si = 14:1)", "defect": "an oxygen vacancy", "series": "Oxygen vacancies in amorphous In–Si oxide (In:Si = 14:1), from site to site", "method": "Plane-wave PAW DFT in our DFT code, at the one k-point (¼, ¼, ¼) and at the film's own fixed lattice. r²SCAN found the structures, with the middle of a smooth cutoff at 330 eV in the searches and then at 540 eV. HSE06, DD-PBE0 and HISS are single points at those structures, at 510 eV. DD-PBE0 has 1/ε∞ = 0.252 of exact exchange, by the film's calculated ε∞, and HISS is a double range-separated hybrid. An even number of electrons was relaxed without spin, and then tested for a lower magnetic state in r²SCAN, but in the hybrids only at saddles with a narrow gap. \"HSE06, relaxed\" is no single point, but has each structure converged again in HSE06. At each charge DFT relaxed starting structures about the site, and for a full shell that stayed there a learned potential proposed more. The lowest form at the site was taken, which needn't be the lowest in the cell. Where hops were searched, it then settled, step by step, into any lower minimum that it reaches with its electrons kept, either over less than 0.2 eV or, if that minimum is no hop away, by a way no higher than its lowest hop. Values are for the settled form unless they say otherwise. A vacancy lies at that O site of the perfect film which is left over when all O are matched to those by the least movement, so it can move while trapped electrons stay on some of the same metals. An ionised one often settles at another site, and its main level then includes that move. Annealing, which wasn't done, would let an ionised one find lower sites and the glass close up further about it, and so raise its levels. Where no other start held two electrons, some moved metals or an O by 1 to 3 Å to make room for them, and how fast such a form arises is unknown. A hop moves an O or H by over 1.5 Å to another site, or changes what an H is bonded to. It keeps any trapped electrons at every minimum and saddle on its way, and in r²SCAN has a barrier back of at least 0.15 eV. Its barrier is r²SCAN's highest saddle over the start, with no zero-point energy or correction for images. Where it has several, those within 0.1 eV of that one were tested too, and some lower ones, as where its prefactor is large. Its rate adds the waiting time over any of them that lengthens the wait by a quarter or more in some method. An untested one may still be the slowest. A rate is along that one way, and counts no time in any minimum but the start. A hop's end may fall further. A single hop may be undone, so these aren't the activation energies of diffusion. Climbing-image nudged elastic bands (NEBs) ran towards the likeliest neighbouring minima. A saddle was sought at each hump, and any that converged was relaxed down both sides, until saddles, or NEBs with no hump, joined the two ends, or a few rounds had run. The lowest hops found are given, with each sort of end in turn. Rates are from harmonic transition-state theory with quantum modes and no thermal expansion, times Skodje and Truhlar's tunnelling factor for a parabolic barrier. A prefactor is one saddle's rate divided by exp(−barrier/kT), so it includes the zero-point energy, which the barrier leaves out. Every method's rate has r²SCAN's prefactor, in which any other mode within 15 cm⁻¹ of zero counts as 15. The modes are the whole cell's, at the lower cutoff. Structures and charges are r²SCAN's. A metal counts as bonded to O and to H within 2.65 and 2.45 Å for In and 2.15 and 1.95 Å for Si. A bond to O is broken or made if it passes that by 0.15 Å on both sides. Coordinates are in Å from the O, the vacant site, the H or the middle of two H.", "film's_making": "The film is modelled by 6 cubic and periodic cells of 152 atoms, with no surface and no hydrogen of their own. They're fully oxidised (In at +3, Si at +4), so no cation dopes them, and they have no carriers. A learned potential cooled each from a melt, at 30 K/ps from 1,900 to 700 K, at no pressure. Its cations began mixed at random, and cells so small can't show whether they would separate. 1 more of this film's cells was dropped for beginning to crystallise. r²SCAN relaxed the cells to zero pressure, though a cube keeps a shear stress, mostly of 1 to 2 GPa, and aged them: it put a vacancy (neutral, and +2) or a proton at each O, or a hydride beside each metal atom, relaxed, undid that and relaxed again, and kept forms that were over 0.04 eV lower with no O–O or metal–metal bond. A wider search can still find lower ones. A sputtered or ALD film isn't made so, and its structure may differ.", "known_errors": "A random sample of defects was repeated, across some tens of amorphous oxides of In or Sn with various other cations. At the same structures, 55 r²SCAN barriers differed in VASP by 0.04 eV (root mean square; 5% of their mean). Against the RPA at the same structures, 227 barriers differed by 14% of their mean in r²SCAN, 8% in HSE06, 7% in DD-PBE0 and 18% in HISS (root mean squares). On average r²SCAN's were 7% lower, and HISS's 7% higher. The following tests are of the same methods in amorphous In–Ga–Zn oxides, and not in this film. At 34 sites r²SCAN's search was repeated with twice the effort and another seed. Of their 50 lowest barriers, 37 stayed within 0.05 eV. The rest moved by a median of 24%, and three several-fold, mostly as the defect began in another form. At the full cutoff and with opposite finite differences, 12 hops' r²SCAN prefactors moved by 0.08 of a decade (root mean square; 20%), but the harmonic approximation itself wasn't tested. Converged again in cells eight times as large, in r²SCAN at the lower cutoff, 61 barriers moved by 0.10 eV (root mean square; 12% of their mean), and most where the defect rearranges the film widely. Nine more had saddles whose filled level lay over r²SCAN's conduction edge or within 0.3 eV of it, and at least four of those ionised. Even with their electrons kept at the defect, the nine fell by 25% on average (17% in HSE06 at those structures), and two by over 75%. ", "lab_check": "Nothing that this method gives for defects in this film has been checked against measurements. Against six measured amorphous oxides with Sn or Mg, HSE06's gaps were on average 31% too narrow, and HISS's and DD-PBE0's 12 and 15% off (root mean squares). What follows is of the same method in oxides of In, Ga and Zn alone. We found no measured barrier or rate that is known to be this defect's, so these values are unchecked. Models of films' anneals and transistors' drift that were built on like calculations have missed their tests against measurements.", "cell": {"atoms": "In56 Si4 O92", "side_Å": 12.57, "film's_density_g/cm³": 6.66}, "site": "cell 3, site 89 (In2Si), an O that was chosen at random, apart from its cell's others, but its defect then led to a lower form of the cell, in which it needn't be a typical one", "charges": [{"charge": "+2", "start": {"vacant_O_site_in_the_perfect_film,_which_isn't_the_chosen_one": {"its_metals_(and_how_many_O_each_has)": "In at 2.07 Å (5 O), In at 2.15 Å (6 O), In at 2.21 Å (5 O), In at 2.32 Å (7 O)", "Bader_charge_e": -1.29, "electron's_potential_energy_over_the_mean_at_O_eV": 0.04}}, "search": "22 relaxations at neighbouring places, 53 NEBs and 47 saddles", "hops": [{"hop": "the vacancy moves", "saddles_on_the_way": 2, "film's_change": {"furthest_move": "O by 2.34 Å", "move_over_0.5_Å": "11 O, 1 In and 1 Si", "bonds_broken": "9 In–O", "bonds_made": "6 In–O"}, "saddle": {"its_unstable_mode_moves_most": "O", "moving_O's_metals": "In at 2.10 Å (5 O), In at 2.22 Å (6 O), In at 2.29 Å (5 O)", "atoms_within_3.5_Å_of_the_moving_O_xyz": "O 0.00 0.00 0.00; In 0.72 -0.85 -1.78; In 0.24 2.08 0.72; In -1.19 -1.42 1.35; O -1.51 1.28 1.69; In -2.49 0.91 -0.14; In 1.98 -1.62 1.35; O 1.77 -2.22 -0.59; O -2.84 -1.15 0.12; O -1.40 2.57 -0.97; O -0.73 -2.34 -2.00; O 1.33 1.54 2.47; O 0.50 -1.60 2.83; O 2.45 0.38 -2.16; O 3.33 -0.13 0.99", "imaginary_wavenumber_cm⁻¹": 65}, "end": {"metals_about_the_emptied_site": "In4"}, "end_over_the_start_eV": {"r²SCAN": -0.28, "HSE06": -0.38, "DD-PBE0": -0.38, "HISS": -0.53, "HSE06, relaxed": -0.36}, "barrier_eV": {"r²SCAN": 0.26, "HSE06": 0.23, "DD-PBE0": 0.23, "HISS": 0.22, "HSE06, relaxed": 0.24}, "barrier's_range_across_methods": {"eV": 0.05, "percent_of_their_mean": 19}, "zero-point_change_eV": 0.01, "rates": {"100 °C": {"prefactor_THz": 0.49, "log10_of_the_rate_per_second": {"r²SCAN": 8.2, "HSE06": 8.6, "DD-PBE0": 8.5, "HISS": 8.8, "HSE06, relaxed": 8.5}, "range_in_decades": 0.6}, "250 °C": {"prefactor_THz": 0.51, "log10_of_the_rate_per_second": {"r²SCAN": 9.2, "HSE06": 9.5, "DD-PBE0": 9.5, "HISS": 9.6, "HSE06, relaxed": 9.4}, "range_in_decades": 0.4}, "400 °C": {"prefactor_THz": 0.53, "log10_of_the_rate_per_second": {"r²SCAN": 9.8, "HSE06": 10.0, "DD-PBE0": 10.0, "HISS": 10.1, "HSE06, relaxed": 9.9}, "range_in_decades": 0.3}}}, {"hop": "the vacancy moves", "saddles_on_the_way": 3, "film's_change": {"furthest_move": "O by 2.52 Å", "move_over_0.5_Å": "14 O, 1 In and 1 Si", "bonds_broken": "10 In–O", "bonds_made": "11 In–O"}, "saddle": {"its_unstable_mode_moves_most": "O", "moving_O's_metals": "In at 1.97 Å (5 O), In at 1.97 Å (5 O)", "atoms_within_3.5_Å_of_the_moving_O_xyz": "O 0.00 0.00 0.00; In 0.57 -1.30 1.36; In -0.19 1.85 -0.64; O 2.62 -1.19 0.51; O -0.33 2.08 2.08; O -0.35 -2.98 0.24; O -0.14 1.46 -2.73; In 3.01 0.70 -0.34; O -2.52 -1.62 -0.96; In -3.21 0.19 -0.14; O -2.36 1.87 -1.16; O 0.55 -2.18 -2.36; O 2.04 2.29 -1.14; O 1.61 -0.14 3.04; In 2.36 -2.17 -1.38", "imaginary_wavenumber_cm⁻¹": 158}, "end": {"metals_about_the_emptied_site": "In4"}, "end_over_the_start_eV": {"r²SCAN": -0.44, "HSE06": -0.42, "DD-PBE0": -0.41, "HISS": -0.35, "HSE06, relaxed": -0.44}, "barrier_eV": {"r²SCAN": 0.63, "HSE06": 0.57, "DD-PBE0": 0.57, "HISS": 0.54, "HSE06, relaxed": 0.54}, "barrier's_range_across_methods": {"eV": 0.1, "percent_of_their_mean": 17}, "zero-point_change_eV": 0.02, "rates": {"100 °C": {"prefactor_THz": 0.18, "log10_of_the_rate_per_second": {"r²SCAN": 2.7, "HSE06": 3.5, "DD-PBE0": 3.5, "HISS": 4.0, "HSE06, relaxed": 3.9}, "range_in_decades": 1.3}, "250 °C": {"prefactor_THz": 0.19, "log10_of_the_rate_per_second": {"r²SCAN": 5.2, "HSE06": 5.8, "DD-PBE0": 5.8, "HISS": 6.1, "HSE06, relaxed": 6.1}, "range_in_decades": 0.9}, "400 °C": {"prefactor_THz": 0.19, "log10_of_the_rate_per_second": {"r²SCAN": 6.5, "HSE06": 7.0, "DD-PBE0": 7.0, "HISS": 7.3, "HSE06, relaxed": 7.2}, "range_in_decades": 0.7}}}, {"hop": "the vacancy moves", "saddles_on_the_way": 2, "film's_change": {"furthest_move": "O by 2.25 Å", "move_over_0.5_Å": "8 O, 1 Si and 1 In", "bonds_broken": "7 In–O", "bonds_made": "8 In–O"}, "saddle": {"its_unstable_mode_moves_most": "O", "moving_O's_metals": "In at 2.00 Å (5 O), In at 2.09 Å (6 O), In at 2.62 Å (6 O)", "atoms_within_3.5_Å_of_the_moving_O_xyz": "O 0.00 0.00 0.00; In -0.91 -1.03 -1.46; In 0.85 -0.16 1.90; In 1.96 0.51 -1.66; O -0.06 0.70 -2.53; O 2.37 0.88 0.87; O -0.83 -1.41 2.28; In -2.63 -0.89 1.21; O -0.35 1.49 2.66; O -0.30 3.18 0.21; In -0.45 2.65 -1.83; O -2.19 -2.45 -0.25; O 1.69 -2.45 1.69; In -1.79 2.51 1.53", "imaginary_wavenumber_cm⁻¹": 144}, "end": {"metals_about_the_emptied_site": "In4"}, "end_over_the_start_eV": {"r²SCAN": 0.32, "HSE06": 0.32, "DD-PBE0": 0.32, "HISS": 0.32, "HSE06, relaxed": 0.31}, "barrier_eV": {"r²SCAN": 1.05, "HSE06": 1.02, "DD-PBE0": 1.02, "HISS": 1.05, "HSE06, relaxed": 0.99}, "barrier's_range_across_methods": {"eV": 0.06, "percent_of_their_mean": 5}, "zero-point_change_eV": 0.01, "rates": {"100 °C": {"prefactor_THz": 0.95, "log10_of_the_rate_per_second": {"r²SCAN": -2.2, "HSE06": -1.8, "DD-PBE0": -1.8, "HISS": -2.2, "HSE06, relaxed": -1.4}, "range_in_decades": 0.7}, "250 °C": {"prefactor_THz": 1.0, "log10_of_the_rate_per_second": {"r²SCAN": 1.9, "HSE06": 2.2, "DD-PBE0": 2.2, "HISS": 1.9, "HSE06, relaxed": 2.4}, "range_in_decades": 0.5}, "400 °C": {"prefactor_THz": 1.1, "log10_of_the_rate_per_second": {"r²SCAN": 4.2, "HSE06": 4.4, "DD-PBE0": 4.4, "HISS": 4.2, "HSE06, relaxed": 4.6}, "range_in_decades": 0.4}}}]}, {"charge": "0", "start": {"vacant_O_site_in_the_perfect_film": {"its_metals_(and_how_many_O_each_has)": "Si at 1.63 Å (4 O), In at 2.13 Å (5 O), In at 2.20 Å (6 O)", "Bader_charge_e": -1.52, "electron's_potential_energy_over_the_mean_at_O_eV": -0.24}, "trapped_electrons": {"of_the_highest_filled_level": "Si with 3 O has 19% (and gains 0.84 e), In with 4 O has 16% (and gains 0.50 e)", "closest_of_those_metals": "Si–In at 2.63 Å, against 3.18 in the perfect film"}}, "search": "13 relaxations at neighbouring places, 10 NEBs and 15 saddles", "ionising": "It can give electrons to the conduction band. In r²SCAN the lowest such way found has its top 0.68 eV over the start. That is only an upper bound, and has no rate, since the band lies well over its true edge at this k-point. That way is lower than any hop that was found at this charge, so in r²SCAN it would probably ionise first.", "hops": [{"hop": "the vacancy moves", "saddles_on_the_way": 1, "film's_change": {"furthest_move": "O by 2.81 Å", "move_over_0.5_Å": "1 O", "bonds_broken": "3 In–O", "bonds_made": "1 In–O and 1 Si–O"}, "saddle": {"its_unstable_mode_moves_most": "O", "moving_O's_metals": "Si at 1.88 Å (4 O), In at 2.11 Å (5 O), In at 2.31 Å (6 O), In at 2.58 Å (6 O)", "atoms_within_3.5_Å_of_the_moving_O_xyz": "O 0.00 0.00 0.00; Si 1.53 0.51 0.97; In 0.05 -2.09 -0.28; In -0.46 2.02 -1.02; O 1.25 2.03 0.43; O 0.94 -0.16 2.37; In -1.14 0.07 2.31; O -0.97 -2.17 1.83; O -0.48 1.10 -3.01; O -3.00 0.54 1.38; In -3.34 0.02 -0.67; O 0.61 -2.43 -2.32; In 3.25 -0.49 -1.20", "imaginary_wavenumber_cm⁻¹": 199}, "end": {"trapped_electrons": {"of_the_highest_filled_level": "In with 5 O has 11% (and gains 0.37 e), In with 5 O has 8% (and gains 0.27 e), In with 5 O has 6% (and gains 0.18 e)", "closest_of_those_metals": "In–In at 3.31 Å, against 3.28 in the perfect film"}, "metals_about_the_emptied_site": "In4"}, "end_over_the_start_eV": {"r²SCAN": -0.57, "HSE06": -0.64, "DD-PBE0": -0.59, "HISS": -0.51, "HSE06, relaxed": -0.66}, "barrier_eV": {"r²SCAN": 1.36, "HSE06": 1.45, "DD-PBE0": 1.51, "HISS": 1.87, "HSE06, relaxed": 1.44}, "barrier's_range_across_methods": {"eV": 0.51, "percent_of_their_mean": 34}, "zero-point_change_eV": -0.04, "rates": {"100 °C": {"prefactor_THz": 150.0, "log10_of_the_rate_per_second": {"DD-PBE0": -6.3}}, "250 °C": {"prefactor_THz": 130.0, "log10_of_the_rate_per_second": {"DD-PBE0": -0.5}}, "400 °C": {"prefactor_THz": 120.0, "log10_of_the_rate_per_second": {"DD-PBE0": 2.8}}}, "notes": ["At the saddle, in r²SCAN, HSE06, HISS and relaxed HSE06, the highest filled level lies over the conduction edge or within 0.3 eV of it, so in a larger cell the band may take its electrons.", "At the end, in r²SCAN and HSE06, the highest filled level lies over the conduction edge or within 0.3 eV of it, so in a larger cell the band may take its electrons."]}], "notes": ["The search went on past any minimum in which its electrons stayed on the same two metals, or in the same lone pair of a Sn, Sb or Ge, and counted that as its own site."]}], "note_on_the_runs": "A run of rough relaxations has up to four, with the time of all and the steps of the longest.", "run_times": ["rough r²SCAN relaxations of a search, in our DFT code, 10 runs (151 atoms): 47 to 1,368 s each on 4 vCPUs (AMD EPYC, Intel Xeon).", "rough r²SCAN bands, with their saddles and descents, in our DFT code, 63 runs (151 atoms): 122 to 5,666 s each on 4 vCPUs (AMD EPYC, Intel Xeon).", "r²SCAN saddle search and single point, in our DFT code, 5 runs (151 atoms): 168 to 568 s each on 8 vCPUs (AMD EPYC, Intel Xeon).", "single points in HSE06, DD-PBE0, HISS, with the search for lower states, in our DFT code, 8 runs (151 atoms): 37 to 117 s each on one H100.", "HSE06 saddle search and single point, in our DFT code, 4 runs (151 atoms): 27 to 36 s each on one H100.", "r²SCAN relaxation and single point, in our DFT code, 4 runs (151 atoms): 142 to 740 s each on 8 vCPUs (AMD EPYC, Intel Xeon).", "HSE06 relaxation and single point, in our DFT code, 4 runs (151 atoms): 21 to 28 s each on one H100.", "the whole cell's rough r²SCAN force constants, by finite differences, in our DFT code, 7 runs (151 atoms): 124 to 149 s each on one H100.", "single points in r²SCAN, HSE06, DD-PBE0, HISS, with the search for lower states, in our DFT code, 2 runs (151 atoms): 42 to 61 s each on one H100."]}